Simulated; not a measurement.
{"series": "Pairs of a vacancy of As with a defect on a site of Ga in zinc-blende GaAs, at the charge 0", "what_changes": "the partner", "about": "These values are gathered from the members' own records, and the series may have further members that aren't given here. A pair of members is compared in the methods that have both. The methods disagree on it if two put it in opposite orders, each by more than any stated margin, and it's otherwise too close to tell if one is within that margin. Signs are counted likewise. A percentage is null where the mean size is within the margin. Agreement between methods doesn't show that they're right.", "quantities": [{"quantity": "the relaxation volume, in Å³", "methods_and_checks": ["Plane-wave PAW DFT, from supercells' stresses, with each method on its own lattice. Against measurements, and as a share of their mean size, HSE06 missed the volumes of 12 dopants in Si, Ge, GaAs and diamond by 20% on average, the pressure shifts of 16 levels in Si, Ge, GaAs and InP by 19%, and the traceless dipoles of 6 defects in Si and diamond by 26%, with every clear sign right. Most of those levels' shifts are largely the band's own. No other host was checked, and so no oxide or nitride."], "members": [{"member": "Be on a site of Ga", "HSE06": -18.9, "DD-r²SCAN": -18.4, "r²SCAN": -18.8}, {"member": "Mg on a site of Ga", "HSE06": -8.1}, {"member": "Si on a site of Ga", "HSE06": -17.2, "DD-r²SCAN": -16.7, "r²SCAN": -16.9}, {"member": "Sn on a site of Ga", "HSE06": -7.6, "DD-r²SCAN": -7.4, "r²SCAN": -7.9}, {"member": "Zn on a site of Ga", "HSE06": -9.5, "DD-r²SCAN": -10.0, "r²SCAN": -10.4}, {"member": "a vacancy of Ga", "HSE06": 0.8, "DD-r²SCAN": 0.6, "r²SCAN": 0.3}], "agreement": {"margin": 0.7, "all methods": {"on_each_member's_sign": {"agree": 4, "disagree": 0, "too_close_to_tell": 1}, "on_each_pair's_order": {"agree": 10, "disagree": 0}}, "DD-r²SCAN against HSE06": {"on_each_member's_sign": {"agree": 4, "disagree": 0, "too_close_to_tell": 1}, "on_each_pair's_order": {"agree": 10, "disagree": 0}, "mean_difference": 0.1, "mean_absolute_difference_as_percent_of_the_mean_size": 3.5, "mean_absolute_difference_in_changes_between_members_as_percent_of_their_mean_size": 5.5}, "r²SCAN against HSE06": {"on_each_member's_sign": {"agree": 4, "disagree": 0, "too_close_to_tell": 1}, "on_each_pair's_order": {"agree": 10, "disagree": 0}, "mean_difference": -0.26, "mean_absolute_difference_as_percent_of_the_mean_size": 3.9, "mean_absolute_difference_in_changes_between_members_as_percent_of_their_mean_size": 6.1}}}]}